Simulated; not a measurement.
{"formula": "Fr2NaScBr6", "space_group": "Fm-3m", "property": "orbital make-up of the electronic states", "method": {"name": "r²SCAN+rVV10, with Löwdin's projections of the states", "program": "our DFT code", "known_error": "In our tests on 61 crystals, our DFT code and VASP agreed within 0.05 eV on a centre and 1 point on a share nine times in ten, but another choice of orbitals often changes a share by 10 to 60% of itself, and typically moves a centre by 0.1 eV, or by 0.3 for an early metal's d and 0.7 for a metal's p."}, "notes": ["Our DFT code projects the states on free atoms' orbitals, made orthogonal by Löwdin's method, and our own script averages over energy, so counts and shares are approximate.", "A shell's centre is the mean energy of the middle 80% of its filled states, over all its element's atoms, and its marks are the means around their 10% and 90% points. Its count includes its share of the bonds, so a formally empty shell has one too.", "Energies are from the valence-band top, and states are counted down to −17 eV. A shell may have gaps between its marks, so its centre is a mean and needn't be a level. Weight in a distant band can pull a mark far out, and the centre too.", "The shares of the highest filled and the lowest empty state are means over any states that are degenerate with them. Those within 0.3 eV can differ, since a flatter band nearby can outweigh that state.", "The rest of the states lies in shells that aren't named, such as most elements' outer s, or in no orbital, as between the atoms. Most metals' empty p shells aren't projected on, so their neighbours' counts and shares take in part of that weight.", "The d shell of Sc is wide enough to take in part of the neighbours' states, so its weight in the filled states can be too high.", "These states are calculated without spin–orbit coupling, which would split Br 4p.", "The remaining notes are on the crystal's structure and ground state.", "Nearly all the compounds of Fr from which the hull is built are copies of like elements' compounds, so a missing competing phase is likelier than usual.", "The gap of a halide in r²SCAN+rVV10 is typically 25 to 35% too narrow, by our tests."], "values": {"filled_shells": {"Sc 3d": {"electrons_per_atom": 1.5, "centre_eV": null, "lower_mark_eV": null, "upper_mark_eV": -1.4}, "Br 4p": {"electrons_per_atom": 5.6, "centre_eV": -1.22, "lower_mark_eV": -2.4, "upper_mark_eV": -0.3}}, "shares_within_0.3_eV_of_the_valence_band_top_percent": {"Br 4p": 99, "the rest": 1}, "shares_within_0.3_eV_of_the_conduction_band_bottom_percent": {"Sc 3d": 87, "Br 4p": 9, "the rest": 4}, "shares_of_the_highest_filled_state_percent": {"Br 4p": 100}, "shares_of_the_lowest_empty_state_percent": {"Sc 3d": 88, "Br 4p": 5, "the rest": 7}}, "structure": {"cell": {"a": 11.039}, "sites": [["Fr", "8c", 0.25, 0.25, 0.25], ["Na", "4a", 0, 0, 0], ["Sc", "4b", 0.5, 0.5, 0.5], ["Br", "24e", 0.2605, 0, 0]], "relaxed_in": "r²SCAN+rVV10", "starting_structure": "a guess, made by putting other elements into another crystal's structure, with its cell estimated from like compounds, by learned potentials and a fit to DFT's volumes"}, "ground_state": {"method": "r²SCAN+rVV10", "program": "our DFT code", "energy_above_hull_meV_per_atom": 0, "magnetic_order": "none"}, "notes_on_the_results": {"notes": ["Part of Sc 3d lies far down, among the s bands, which pull its lower mark down to −8.9 eV, and can pull its centre too, which comes out at −2.04 eV, so neither is given as a value."]}, "run_times": {"this_property": ["Our DFT code, r²SCAN+rVV10 single point with density of states (10 atoms, 4×4×4 k-mesh, 9×9×9 k-mesh for the density of states): 15 s on 16 vCPUs (Intel Xeon)."]}}